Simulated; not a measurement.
{"material": "I4/mcm Zr₂Si(101) on Pnnm FeAs₂(010)", "family": "metals on semiconductors and insulators", "design": {"substrate": "FeAs2", "film": "Zr2Si", "fit": 1}, "method": "One abrupt interface between two stoichiometric slabs in vacuum, at 0 K, with the film strained to the substrate. Indices are on the axes of each space group's standard setting. Each crystal was relaxed beforehand in r²SCAN+rVV10 in VASP. The learned potential PET-MAD ranked its faces and endings, and with D3 chose the arrangement, and but for magnetic metals and some other magnets set the film's thinning and inner displacements and each slab's far face, which DFT holds as they are. r²SCAN+rVV10 in our DFT code (PAW, 480 eV, dipole correction) relaxed up to 6 Å on each side of the interface, and the same atoms of each slab alone, for up to three pairs of endings. The values are those of the pair with the highest work of separation less the cost of its two cuts, which is the potential's less what the bare slabs gain in DFT. Band edges are those of the unstrained bulk crystals in HSE06, plus any spin–orbit shift from r²SCAN in VASP, lined up by the atoms' potentials in each slab's middle, and followed to the interface along any field there.", "check_against_measurements": {"summary": "The barriers were compared with published measurements on 249 pairs, whatever face was measured and with a pair's two barriers related by its measured gap, and were 0.45 eV off for electrons and 0.53 for holes (root mean square), with the largest misses on wide gaps. Their differences between two substrates under one metal beat predicting none, though for electrons only narrowly without the gaps of over 5 eV, but those between two metals on one substrate didn't: they were 0.44 eV off against 0.38, though 70% of those measured at 0.2 eV or more had the right sign. The works were compared with those of 62 pairs, mostly from liquid drops on ceramics or glass and then raised by 28% (the median by which the solid metals' calculated surface energies exceed their liquids' measured surface tensions), and were 0.76 J/m² too high on average, most of all on nitrides, SiC and diamond, and their differences were worse than predicting none (1.04 against 0.54 J/m²). The dipole is unchecked. Where two metals' barriers were calculated to differ by 0.65 eV or more, the measured difference was typically a third of that, so a ranking of metals is the calculation's, and may not hold in real contacts. The 25 electron barriers that were calculated at 0.6 eV or less, with 1.5 eV or more for holes, were 0.5 eV too low on average. About a fifth of the library was added after this comparison: most of its magnets, ordered alloys and semimetals, every crystal of over 24 atoms, and those with Pr, Nd or a noble gas. Eleven electron barriers with those metals, seven of them Cr's, were then 0.77 eV off, or 0.43 without Cr on BN, which was 2.2 eV too low. Three more were stopped unfinished.", "properties": {"electron barrier": {"bar": "missed, with an error in a change of substrate of 0.63 eV, against a bar of 0.40 and 1.31 for predicting no change", "least_change_taken_as_resolved": "0.65 eV"}, "hole barrier": {"bar": "missed, with an error in a change of substrate of 0.80 eV, against a bar of 0.40 and 1.71 for predicting no change", "least_change_taken_as_resolved": "0.8 eV"}}, "failed": {"a barrier's change between two metals on one substrate": "an error of 0.44 eV, against a bar of 0.40 and 0.38 for predicting no change", "work of separation": "an error in a change of 1.04 J/m², against a bar of 0.45 and 0.54 for predicting no change"}}, "known_limit": "Against measurements of liquid metals on crystals with a gap, this method's works of separation did worse than predicting no change. They are those of ideal, clean faces, and can be many times the measured ones, above all on diamond, SiC and nitrides.", "warnings": ["FeAs₂ is taken to have no magnetic order, and so has no spin here, whether or not r²SCAN would give it a moment.", "Nothing tests how far the two crystals would react in time, or whether this interface could be grown. Other faces, endings or oxygen contents can give very different values."], "caution": "Some of these results are doubtful; see the notes after them.", "substrate": {"formula": "FeAs2", "space_group": "Pnnm", "lattice_lengths_A": [5.241, 5.952, 2.864], "face": "(010)", "cells_in_the_ending": 1, "outer_planes_before_relaxing": "As, Fe at 0.8 Å, As at 1.6 Å, As at 3.0 Å", "on_the_relaxed_bare_face": "each element's outermost atom lies at a depth of 0.0 Å for As and 1.0 Å for Fe", "hse06_gap_eV": 1.32, "r2scan_rvv10_gap_without_spin_orbit_coupling_eV": 0.52, "spin_orbit_coupling_included": true, "bare_ionisation_energy_eV": 5.91, "bare_electron_affinity_eV": 4.59}, "film": {"formula": "Zr2Si", "space_group": "I4/mcm", "lattice_lengths_A": [6.619, 6.619, 5.284], "face": "(101)", "cells_in_the_ending": 1, "outer_planes_before_relaxing": "Zr, Si at 0.4 Å, Zr at 0.8 Å, Zr at 2.1 Å", "on_the_relaxed_bare_face": "each element's outermost atom lies at a depth of 0.0 Å for Zr and 0.2 Å for Si", "note": "The lattice lengths are the unstrained crystal's, and the bare levels the strained film's.", "bare_work_function_eV": 3.28}, "fit": "4 cells of Zr₂Si(101) on 7 of FeAs₂(010), with [1-1-1] along [100], in 105.1 Å² and 240 atoms; the film is strained by −2.4% and −4.0% in the plane and +1.7% along its normal", "values": {"electron_barrier_eV": 0.4, "hole_barrier_eV": 0.92, "work_of_separation_J_per_m2": 3.0, "shortest_distance_across_A": 2.47, "interface_dipole_eV": -1.71}, "standard_errors": {"electron_barrier_eV": 0.2, "hole_barrier_eV": 0.2, "interface_dipole_eV": 0.2}, "definitions": {"electron_barrier_eV": "The substrate's conduction edge less the Fermi level.", "hole_barrier_eV": "The Fermi level less the substrate's valence edge.", "work_of_separation_J_per_m2": "The energy to part the interface into two relaxed slabs, with the film still strained.", "shortest_distance_across_A": "The shortest distance between an atom of the substrate and one of the film.", "interface_dipole_eV": "How far joining raises the film's levels against the substrate's, from where a common vacuum level puts them.", "standard_errors": "Rough allowances for tied endings, a field in a slab, charge in r²SCAN's bands or a semimetal's gap on the k-mesh. They aren't statistical, and leave out the method's own error."}, "search": ["the learned potential PET-MAD, with D3's dispersion, relaxed 32 placings, and has a work of separation of 3.34 J/m² for this one", "FeAs₂ ends, before relaxing and in one cell of its face, in As, Fe at 0.8 Å, As at 1.6 Å, As at 3.0 Å", "Zr₂Si ends, before relaxing and in one cell of its face, in Zr, Si at 0.4 Å, Zr at 0.8 Å, Zr at 2.1 Å"], "other_endings": [], "bonding": "shortest distance across 2.47 Å (Zr–Fe, the film's atom first); contacts within 1.17 times their covalent radii and 0.7 Å of both atoms' shortest: Zr–Fe 9.5 per nm² at 2.47–3.30 Å, Si–As 3.8 per nm² at 2.47–2.65 Å, Zr–As 21.9 per nm² at 2.63–3.13 Å, Si–Fe 1.0 per nm² at 2.74 Å", "structure": {"cell_A": [[0.0, 5.241, 0.0], [-20.045, 0.0, 0.0], [0.0, 0.0, 48.0]], "symbols": "As Fe As As Fe As As Fe As As Fe As As Fe As As Fe As As Fe As As Fe As As Fe As As Fe As As Fe As As Fe As As Fe As As Fe As As Fe As As Fe As As Fe As As Fe As As Fe As As Fe As As Fe As As Fe As As Fe As As Fe As As Fe As As Fe As As Fe As As Fe As As Fe As As Fe As As Fe As As Fe As As Fe As As Fe As As Fe As As Fe As As Fe As As Fe As As Fe As As Fe As As Fe As As Fe As As Fe As As Fe As As Fe As As Fe As As Fe As As Fe As As Fe As As Fe As As Fe As As Fe As As Fe As As Fe As As Fe As As Fe As Zr Si Zr Zr Si Zr Zr Si Zr Zr Si Zr Zr Si Zr Zr Si Zr Zr Si Zr Zr Si Zr Zr Si Zr Zr Si Zr Zr Si Zr Zr Si Zr Zr Si Zr Zr Si Zr Zr Si Zr Zr Si Zr Zr Si Zr Zr Si Zr Zr Si Zr Zr Si Zr Zr Si Zr Zr Si Zr Zr Si Zr Zr Si Zr", "substrate_atoms": 168, "positions_from_the_learned_potential_A": [[-17.18, 4.29, 6.5], [-15.75, 2.69, 7.46], [-17.18, 0.96, 8.15], [-15.75, 3.56, 9.53], [-17.18, 0.0, 10.32], [-15.75, 1.67, 11.14], [-17.18, 4.31, 12.46], [-15.75, 2.62, 13.28], [-17.18, 0.94, 14.1], [-15.75, 3.56, 15.44], [-17.18, 0.0, 16.25], [-15.75, 1.69, 17.07], [-17.18, 4.31, 18.41], [-15.75, 2.62, 19.23], [-17.18, 0.94, 20.05], [-15.75, 3.56, 21.39], [-17.18, 0.0, 22.21], [-15.75, 1.69, 23.02], [-17.18, 4.31, 24.38], [-15.75, 2.65, 25.3], [-17.21, 0.94, 26.03], [-15.77, 3.79, 27.45], [-17.54, 0.01, 28.18], [-15.98, 1.35, 29.26], [-14.31, 4.29, 6.5], [-12.89, 2.69, 7.46], [-14.31, 0.96, 8.15], [-12.88, 3.56, 9.53], [-14.32, 0.0, 10.32], [-12.88, 1.67, 11.14], [-14.32, 4.31, 12.46], [-12.89, 2.62, 13.28], [-14.32, 0.94, 14.1], [-12.89, 3.56, 15.44], [-14.32, 0.0, 16.25], [-12.89, 1.69, 17.07], [-14.32, 4.31, 18.41], [-12.89, 2.62, 19.23], [-14.32, 0.94, 20.05], [-12.89, 3.56, 21.39], [-14.32, 0.0, 22.21], [-12.89, 1.69, 23.02], [-14.33, 4.33, 24.43], [-12.89, 2.64, 25.2], [-14.3, 0.96, 26.13], [-12.79, 3.65, 27.33], [-14.06, 5.21, 28.38], [-12.73, 1.75, 28.89], [-11.45, 4.29, 6.5], [-10.02, 2.69, 7.46], [-11.45, 0.96, 8.15], [-10.02, 3.56, 9.53], [-11.45, 0.0, 10.32], [-10.02, 1.67, 11.14], [-11.45, 4.31, 12.46], [-10.02, 2.62, 13.28], [-11.45, 0.94, 14.1], [-10.02, 3.56, 15.44], [-11.45, 0.0, 16.25], [-10.02, 1.69, 17.07], [-11.45, 4.31, 18.41], [-10.02, 2.62, 19.23], [-11.45, 0.94, 20.05], [-10.02, 3.56, 21.39], [-11.45, 0.0, 22.21], [-10.02, 1.69, 23.02], [-11.46, 4.29, 24.32], [-9.99, 2.64, 25.14], [-11.43, 0.96, 25.89], [-9.98, 3.64, 27.24], [-11.32, 0.1, 28.0], [-9.79, 1.77, 28.78], [-8.59, 4.29, 6.5], [-7.16, 2.69, 7.46], [-8.59, 0.96, 8.15], [-7.16, 3.56, 9.53], [-8.59, 0.0, 10.32], [-7.16, 1.67, 11.14], [-8.59, 4.31, 12.46], [-7.16, 2.62, 13.28], [-8.59, 0.94, 14.1], [-7.16, 3.56, 15.44], [-8.59, 0.0, 16.25], [-7.16, 1.69, 17.07], [-8.59, 4.31, 18.41], [-7.16, 2.62, 19.23], [-8.59, 0.94, 20.05], [-7.16, 3.56, 21.39], [-8.59, 0.0, 22.21], [-7.16, 1.69, 23.02], [-8.6, 4.31, 24.33], [-7.15, 2.62, 25.16], [-8.56, 0.94, 25.99], [-7.14, 3.78, 27.05], [-8.52, 5.18, 28.17], [-6.81, 3.99, 29.82], [-5.72, 4.29, 6.5], [-4.3, 2.69, 7.46], [-5.72, 0.96, 8.15], [-4.29, 3.56, 9.53], [-5.72, 0.0, 10.32], [-4.29, 1.67, 11.14], [-5.73, 4.31, 12.46], [-4.3, 2.62, 13.28], [-5.73, 0.94, 14.1], [-4.3, 3.56, 15.44], [-5.73, 0.0, 16.25], [-4.3, 1.69, 17.07], [-5.73, 4.31, 18.41], [-4.3, 2.62, 19.23], [-5.73, 0.94, 20.05], [-4.3, 3.56, 21.39], [-5.73, 0.0, 22.21], [-4.3, 1.69, 23.02], [-5.71, 4.29, 24.31], [-4.29, 2.6, 25.14], [-5.72, 0.92, 25.94], [-4.28, 3.6, 27.2], [-5.68, 5.15, 28.07], [-4.26, 1.65, 28.67], [-2.86, 4.29, 6.5], [-1.43, 2.69, 7.46], [-2.86, 0.96, 8.15], [-1.43, 3.56, 9.53], [-2.86, 0.0, 10.32], [-1.43, 1.67, 11.14], [-2.86, 4.31, 12.46], [-1.43, 2.62, 13.28], [-2.86, 0.94, 14.1], [-1.43, 3.56, 15.44], [-2.86, 0.0, 16.25], [-1.43, 1.69, 17.07], [-2.86, 4.31, 18.41], [-1.43, 2.62, 19.23], [-2.86, 0.94, 20.05], [-1.43, 3.56, 21.39], [-2.86, 0.0, 22.21], [-1.43, 1.69, 23.02], [-2.86, 4.28, 24.31], [-1.46, 2.59, 25.13], [-2.85, 0.89, 25.92], [-1.48, 3.46, 27.28], [-2.9, 5.16, 28.03], [-1.64, 0.04, 29.92], [-20.04, 4.29, 6.5], [-18.61, 2.69, 7.46], [-20.04, 0.96, 8.15], [-18.61, 3.56, 9.53], [-20.04, 0.0, 10.32], [-18.61, 1.67, 11.14], [0.0, 4.31, 12.46], [-18.61, 2.62, 13.28], [0.0, 0.94, 14.1], [-18.61, 3.56, 15.44], [0.0, 0.0, 16.25], [-18.61, 1.69, 17.07], [0.0, 4.31, 18.41], [-18.61, 2.62, 19.23], [0.0, 0.94, 20.05], [-18.61, 3.56, 21.39], [0.0, 0.0, 22.21], [-18.61, 1.69, 23.02], [-0.02, 4.28, 24.32], [-18.65, 2.62, 25.16], [-0.07, 0.9, 25.94], [-18.74, 3.65, 27.21], [-0.18, 5.18, 28.09], [-18.93, 1.72, 28.65], [-5.87, 5.13, 41.5], [-8.56, 5.19, 41.27], [-7.88, 2.57, 40.79], [-5.3, 2.63, 39.53], [-4.54, 5.24, 39.12], [-7.24, 0.1, 38.76], [-7.85, 2.57, 37.42], [-5.54, 3.97, 37.04], [-4.78, 1.35, 36.66], [-7.27, 0.07, 35.36], [-6.51, 2.69, 34.98], [-4.19, 4.1, 34.58], [-4.8, 1.33, 33.3], [-7.47, 1.41, 32.92], [-6.67, 4.05, 32.61], [-4.16, 4.14, 30.59], [-8.52, 0.11, 30.92], [-6.28, 1.42, 30.4], [-0.86, 1.2, 41.5], [-3.54, 1.26, 41.27], [-2.87, 3.88, 40.79], [-0.29, 3.94, 39.53], [-19.58, 1.31, 39.12], [-2.23, 1.41, 38.76], [-2.84, 3.88, 37.42], [-0.53, 0.04, 37.04], [-19.82, 2.66, 36.66], [-2.26, 1.41, 35.31], [-1.48, 4.02, 34.96], [-19.24, 0.16, 34.52], [-19.87, 2.65, 33.16], [-2.51, 2.79, 32.8], [-1.76, 0.14, 32.55], [-19.14, 0.05, 30.85], [-3.55, 1.58, 31.01], [-1.18, 2.69, 29.92], [-15.89, 2.51, 41.5], [-18.58, 2.57, 41.27], [-17.9, 5.19, 40.79], [-15.32, 0.0, 39.53], [-14.57, 2.62, 39.12], [-17.26, 2.72, 38.76], [-17.87, 5.19, 37.42], [-15.56, 1.35, 37.04], [-14.81, 3.97, 36.66], [-17.31, 2.68, 35.28], [-16.53, 0.05, 34.91], [-14.23, 1.46, 34.55], [-14.83, 3.91, 33.18], [-17.51, 4.03, 32.77], [-16.77, 1.38, 32.44], [-14.13, 1.36, 31.13], [-18.52, 2.73, 30.84], [-16.16, 4.0, 30.19], [-10.88, 3.82, 41.5], [-13.57, 3.88, 41.27], [-12.89, 1.26, 40.79], [-10.31, 1.31, 39.53], [-9.56, 3.93, 39.12], [-12.25, 4.03, 38.76], [-12.86, 1.26, 37.42], [-10.55, 2.66, 37.04], [-9.79, 0.04, 36.66], [-12.29, 4.0, 35.33], [-11.53, 1.37, 34.95], [-9.22, 2.77, 34.58], [-9.81, 5.23, 33.28], [-12.51, 0.07, 32.88], [-11.73, 2.69, 32.49], [-9.13, 2.72, 31.19], [-13.52, 3.99, 30.69], [-11.15, 0.05, 30.44]], "relaxed_positions_A": [[-17.18, 4.29, 6.5], [-15.75, 2.69, 7.46], [-17.18, 0.96, 8.15], [-15.75, 3.56, 9.53], [-17.18, 0.0, 10.32], [-15.75, 1.67, 11.14], [-17.18, 4.31, 12.46], [-15.75, 2.62, 13.28], [-17.18, 0.94, 14.1], [-15.75, 3.56, 15.44], [-17.18, 0.0, 16.25], [-15.75, 1.69, 17.07], [-17.18, 4.31, 18.41], [-15.75, 2.62, 19.23], [-17.18, 0.94, 20.05], [-15.75, 3.56, 21.39], [-17.18, 0.0, 22.21], [-15.75, 1.69, 23.02], [-17.18, 4.3, 24.39], [-15.75, 2.64, 25.3], [-17.22, 0.94, 26.06], [-15.79, 3.82, 27.52], [-17.51, 0.03, 28.18], [-16.03, 1.31, 29.47], [-14.31, 4.29, 6.5], [-12.89, 2.69, 7.46], [-14.31, 0.96, 8.15], [-12.88, 3.56, 9.53], [-14.32, 0.0, 10.32], [-12.88, 1.67, 11.14], [-14.32, 4.31, 12.46], [-12.89, 2.62, 13.28], [-14.32, 0.94, 14.1], [-12.89, 3.56, 15.44], [-14.32, 0.0, 16.25], [-12.89, 1.69, 17.07], [-14.32, 4.31, 18.41], [-12.89, 2.62, 19.23], [-14.32, 0.94, 20.05], [-12.89, 3.56, 21.39], [-14.32, 0.0, 22.21], [-12.89, 1.69, 23.02], [-14.33, 4.33, 24.45], [-12.89, 2.63, 25.21], [-14.32, 0.96, 26.16], [-12.81, 3.61, 27.35], [-14.02, 5.18, 28.43], [-12.75, 1.73, 28.9], [-11.45, 4.29, 6.5], [-10.02, 2.69, 7.46], [-11.45, 0.96, 8.15], [-10.02, 3.56, 9.53], [-11.45, 0.0, 10.32], [-10.02, 1.67, 11.14], [-11.45, 4.31, 12.46], [-10.02, 2.62, 13.28], [-11.45, 0.94, 14.1], [-10.02, 3.56, 15.44], [-11.45, 0.0, 16.25], [-10.02, 1.69, 17.07], [-11.45, 4.31, 18.41], [-10.02, 2.62, 19.23], [-11.45, 0.94, 20.05], [-10.02, 3.56, 21.39], [-11.45, 0.0, 22.21], [-10.02, 1.69, 23.02], [-11.47, 4.29, 24.33], [-10.0, 2.63, 25.15], [-11.44, 0.95, 25.92], [-10.01, 3.61, 27.27], [-11.36, 0.06, 28.03], [-9.75, 1.76, 28.79], [-8.59, 4.29, 6.5], [-7.16, 2.69, 7.46], [-8.59, 0.96, 8.15], [-7.16, 3.56, 9.53], [-8.59, 0.0, 10.32], [-7.16, 1.67, 11.14], [-8.59, 4.31, 12.46], [-7.16, 2.62, 13.28], [-8.59, 0.94, 14.1], [-7.16, 3.56, 15.44], [-8.59, 0.0, 16.25], [-7.16, 1.69, 17.07], [-8.59, 4.31, 18.41], [-7.16, 2.62, 19.23], [-8.59, 0.94, 20.05], [-7.16, 3.56, 21.39], [-8.59, 0.0, 22.21], [-7.16, 1.69, 23.02], [-8.6, 4.3, 24.34], [-7.15, 2.61, 25.18], [-8.59, 0.95, 26.0], [-7.15, 3.78, 27.11], [-8.59, 5.16, 28.12], [-6.74, 3.99, 29.9], [-5.72, 4.29, 6.5], [-4.3, 2.69, 7.46], [-5.72, 0.96, 8.15], [-4.29, 3.56, 9.53], [-5.72, 0.0, 10.32], [-4.29, 1.67, 11.14], [-5.73, 4.31, 12.46], [-4.3, 2.62, 13.28], [-5.73, 0.94, 14.1], [-4.3, 3.56, 15.44], [-5.73, 0.0, 16.25], [-4.3, 1.69, 17.07], [-5.73, 4.31, 18.41], [-4.3, 2.62, 19.23], [-5.73, 0.94, 20.05], [-4.3, 3.56, 21.39], [-5.73, 0.0, 22.21], [-4.3, 1.69, 23.02], [-5.71, 4.29, 24.33], [-4.3, 2.6, 25.15], [-5.71, 0.93, 25.98], [-4.28, 3.6, 27.22], [-5.67, 5.16, 28.11], [-4.24, 1.66, 28.69], [-2.86, 4.29, 6.5], [-1.43, 2.69, 7.46], [-2.86, 0.96, 8.15], [-1.43, 3.56, 9.53], [-2.86, 0.0, 10.32], [-1.43, 1.67, 11.14], [-2.86, 4.31, 12.46], [-1.43, 2.62, 13.28], [-2.86, 0.94, 14.1], [-1.43, 3.56, 15.44], [-2.86, 0.0, 16.25], [-1.43, 1.69, 17.07], [-2.86, 4.31, 18.41], [-1.43, 2.62, 19.23], [-2.86, 0.94, 20.05], [-1.43, 3.56, 21.39], [-2.86, 0.0, 22.21], [-1.43, 1.69, 23.02], [-2.85, 4.28, 24.33], [-1.46, 2.59, 25.16], [-2.86, 0.9, 25.96], [-1.48, 3.46, 27.36], [-2.92, 5.15, 28.04], [-1.61, 0.07, 29.94], [-20.04, 4.29, 6.5], [-18.61, 2.69, 7.46], [-20.04, 0.96, 8.15], [-18.61, 3.56, 9.53], [-20.04, 0.0, 10.32], [-18.61, 1.67, 11.14], [0.0, 4.31, 12.46], [-18.61, 2.62, 13.28], [0.0, 0.94, 14.1], [-18.61, 3.56, 15.44], [0.0, 0.0, 16.25], [-18.61, 1.69, 17.07], [0.0, 4.31, 18.41], [-18.61, 2.62, 19.23], [0.0, 0.94, 20.05], [-18.61, 3.56, 21.39], [0.0, 0.0, 22.21], [-18.61, 1.69, 23.02], [-0.02, 4.28, 24.34], [-18.65, 2.62, 25.17], [-0.06, 0.91, 25.97], [-18.72, 3.66, 27.23], [-0.15, 5.19, 28.11], [-18.91, 1.72, 28.68], [-5.79, 5.15, 41.58], [-8.47, 5.22, 41.36], [-7.8, 2.59, 40.88], [-5.22, 2.65, 39.62], [-4.46, 5.26, 39.2], [-7.16, 0.12, 38.85], [-7.77, 2.59, 37.51], [-5.46, 3.99, 37.13], [-4.7, 1.37, 36.75], [-7.2, 0.07, 35.44], [-6.45, 2.69, 35.07], [-4.13, 4.1, 34.65], [-4.76, 1.35, 33.37], [-7.44, 1.41, 32.99], [-6.62, 4.05, 32.68], [-4.11, 4.11, 30.76], [-8.48, 0.12, 31.0], [-6.21, 1.42, 30.47], [-0.78, 1.22, 41.58], [-3.46, 1.28, 41.36], [-2.79, 3.9, 40.88], [-0.21, 3.96, 39.62], [-19.5, 1.33, 39.2], [-2.15, 1.43, 38.85], [-2.76, 3.9, 37.51], [-0.44, 0.06, 37.13], [-19.74, 2.68, 36.75], [-2.19, 1.41, 35.4], [-1.42, 4.02, 35.04], [-19.17, 0.16, 34.6], [-19.8, 2.65, 33.27], [-2.45, 2.79, 32.86], [-1.65, 0.15, 32.63], [-19.08, 0.07, 30.9], [-3.49, 1.54, 31.08], [-1.09, 2.74, 30.1], [-15.81, 2.53, 41.58], [-18.5, 2.59, 41.36], [-17.82, 5.21, 40.88], [-15.24, 0.03, 39.62], [-14.49, 2.64, 39.2], [-17.18, 2.74, 38.85], [-17.79, 5.22, 37.51], [-15.48, 1.37, 37.13], [-14.72, 3.99, 36.75], [-17.23, 2.69, 35.37], [-16.48, 0.06, 35.01], [-14.17, 1.47, 34.64], [-14.77, 3.92, 33.29], [-17.46, 4.02, 32.84], [-16.7, 1.38, 32.53], [-14.05, 1.36, 31.2], [-18.47, 2.73, 30.91], [-16.06, 3.97, 30.3], [-10.8, 3.84, 41.58], [-13.49, 3.9, 41.36], [-12.81, 1.28, 40.88], [-10.23, 1.34, 39.62], [-9.47, 3.95, 39.2], [-12.17, 4.05, 38.85], [-12.78, 1.28, 37.51], [-10.47, 2.68, 37.13], [-9.71, 0.06, 36.75], [-12.22, 3.99, 35.4], [-11.47, 1.37, 35.05], [-9.15, 2.76, 34.65], [-9.77, 5.24, 33.36], [-12.47, 0.07, 32.96], [-11.66, 2.7, 32.62], [-9.06, 2.73, 31.23], [-13.43, 3.96, 30.81], [-11.12, 0.09, 30.49]], "largest_force_eV_per_A": 0.059}, "notes_on_the_results": {"warnings": ["Alone, the slab of FeAs₂ has states deep in its gap, as a face that isn't fully reconstructed does. Its bare levels, the dipole and the work may therefore be far from a real surface's, and so may the line-up where the crystals hardly bond.", "The Fermi level has reached r²SCAN's own conduction band, whose carriers hold it back, so the barriers are less sure. The edges are read just behind the relaxed atoms.", "The joined cell has rearranged, moving an atom of As in FeAs₂ by 3.1 Å, and another search could end elsewhere."]}, "run_times": ["structure search with the learned potential PET-MAD and D3 (240 atoms): 761 s on 16 vCPUs (AMD EPYC).", "r²SCAN+rVV10 potentials and edges of a bulk crystal in our DFT code (6 atoms): 11 s on 16 vCPUs (AMD EPYC).", "HSE06 band edges of a bulk crystal in our DFT code (6 atoms): 8 s on 16 vCPUs (AMD EPYC).", "r²SCAN+rVV10 relaxation of a slab in our DFT code, 3 runs (72 to 240 atoms): 68 to 4,269 s each on 16 vCPUs (AMD EPYC).", "r²SCAN+rVV10 single point of a slab in our DFT code (240 atoms): 426 s on 60 vCPUs (Intel Xeon).", "r²SCAN+rVV10 single point of a slab in our DFT code, 2 runs (72 to 168 atoms): 58 to 362 s each on 16 vCPUs (AMD EPYC)."]}